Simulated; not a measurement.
{"series": "Adsorption of CO2 on β-Si₃N₄(0001)", "what_changes": "how the surface is ended", "about": "These values are gathered from the members' own records, and the series may have further members that aren't given here. A pair of members is compared in the methods that have both. The methods disagree on it if two put it in opposite orders, each by more than any stated margin, and it's otherwise too close to tell if one is within that margin. Signs are counted likewise. A percentage is null where the mean size is within the margin. Agreement between methods doesn't show that they're right.", "quantities": [{"quantity": "adsorption energy, in eV", "methods_and_checks": ["Plane-wave PAW DFT, with one adsorbate in a periodic slab's cell. A learned potential proposed the poses, r²SCAN+rVV10 relaxed the best, and the other functionals took its lowest structure, which they relaxed again on metals and left as it was elsewhere, so another form may be lower in them. Each value is for the lowest structure found in which the adsorbate stays whole, counted from the clean slab and the free adsorbate, and is negative for binding. A member that reacted in every start, or in effect in its lowest structure, is missing. Reactions weren't searched for and no barrier was calculated, so a member with no remark on a lower product may be only metastable too. Members can also differ in their cell, as each one's coverage shows, and unlike surfaces in their slab's thickness and in how fully they're ended."], "members": [{"member": "bare β-Si₃N₄(0001)", "note": "0.7 per nm²; C bonded to the surface's N at 1.33 Å; counted from a metastable form of the clean slab; its class is unchecked against measurements", "r²SCAN+rVV10": -3.67, "rev-vdW-DF2": -3.32, "RPBE-D3": -2.85, "HSE06-D3": -3.74, "ωB97M-V": -3.71}, {"member": "β-Si₃N₄(0001) with 6.0 F and 6.0 NH per nm²", "note": "0.7 per nm²; no bond to the surface; its class is unchecked against measurements", "r²SCAN+rVV10": -0.27, "rev-vdW-DF2": -0.19, "RPBE-D3": -0.21, "HSE06-D3": -0.23, "ωB97M-V": -0.25}, {"member": "β-Si₃N₄(0001) with 6.0 NH₂ and 6.0 NH per nm²", "note": "0.7 per nm²; no bond to the surface; its class is unchecked against measurements", "r²SCAN+rVV10": -0.29, "rev-vdW-DF2": -0.21, "RPBE-D3": -0.25, "HSE06-D3": -0.26, "ωB97M-V": -0.28}, {"member": "β-Si₃N₄(0001) with 6.0 OH and 6.0 NH per nm²", "note": "0.7 per nm²; no bond to the surface; counted from a metastable form of the clean slab; its class is unchecked against measurements", "r²SCAN+rVV10": -0.31, "rev-vdW-DF2": -0.23, "RPBE-D3": -0.24, "HSE06-D3": -0.27, "ωB97M-V": -0.31}], "agreement": {"margin": 0.05, "all methods": {"on_each_member's_sign": {"agree": 4, "disagree": 0}, "on_each_pair's_order": {"agree": 3, "disagree": 0, "too_close_to_tell": 3}}, "rev-vdW-DF2 against r²SCAN+rVV10": {"on_each_member's_sign": {"agree": 4, "disagree": 0}, "on_each_pair's_order": {"agree": 3, "disagree": 0, "too_close_to_tell": 3}, "mean_difference": 0.148, "mean_absolute_difference_as_percent_of_the_mean_size": 13.0, "mean_absolute_difference_in_changes_between_members_as_percent_of_their_mean_size": 7.9}, "RPBE-D3 against r²SCAN+rVV10": {"on_each_member's_sign": {"agree": 4, "disagree": 0}, "on_each_pair's_order": {"agree": 3, "disagree": 0, "too_close_to_tell": 3}, "mean_difference": 0.247, "mean_absolute_difference_as_percent_of_the_mean_size": 21.8, "mean_absolute_difference_in_changes_between_members_as_percent_of_their_mean_size": 23.0}, "HSE06-D3 against r²SCAN+rVV10": {"on_each_member's_sign": {"agree": 4, "disagree": 0}, "on_each_pair's_order": {"agree": 3, "disagree": 0, "too_close_to_tell": 3}, "mean_difference": 0.01, "mean_absolute_difference_as_percent_of_the_mean_size": 4.0, "mean_absolute_difference_in_changes_between_members_as_percent_of_their_mean_size": 3.3}, "ωB97M-V against r²SCAN+rVV10": {"on_each_member's_sign": {"agree": 4, "disagree": 0}, "on_each_pair's_order": {"agree": 3, "disagree": 0, "too_close_to_tell": 3}, "mean_difference": -0.0025, "mean_absolute_difference_as_percent_of_the_mean_size": 1.5, "mean_absolute_difference_in_changes_between_members_as_percent_of_their_mean_size": 1.9}}}]}